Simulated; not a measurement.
{"property": "segregation of a dopant, solute or vacancy to a planar fault", "host": "ZrN", "host_structure": "rock-salt", "fault": "coherent twin boundary through the cations on (1 1 1)", "guest": "C on a site of N", "series": ["Guests on sites of N at the coherent twin boundary through the cations on (1 1 1) in rock-salt ZrN"], "definition": "A segregation energy is that of the cell with the guest at a site, less that with it at the reference, 9.3 Å from the fault's middle. A negative one means that the fault binds the guest. The crystal is mirrored across the boundary.", "method": "r²SCAN, with plane waves and PAW, in a fixed periodic cell of 252 sites, in which the faults lie 19 Å apart and the guest 9.7 Å from its images. The learned potential PET-MAD, which knows no charge, relaxed 12 starts, with the guest or its neighbours pushed off each site. r²SCAN relaxed every atom, from each ideal site, keeping each start's symmetry. The plane waves faded out smoothly about a cutoff of 510 eV, with Gaussian smearing of 0.2 eV, and energies are taken to zero width. It was relaxed on 3×3×1 k-points, and its energy is on 8×8×2. The DFT code's search for lower electronic states ran on each final structure, on the coarser mesh, and included magnetic ones. PBEsol and RPBE repeated the main sites as single points on r²SCAN's structures, at 480 and 480 eV. The structures were scaled by 0.993 for PBEsol and 1.007 for RPBE, which brings the pure host to that functional's own volume. There is no spin–orbit coupling, and no vibration or temperature. Neighbours are listed out to 2.80 Å, or to 1.22 times the nearest one's distance if that is more.", "known_errors": "These segregation energies haven't been checked against measurements. Wider or longer cells, or denser k-meshes, moved the energies of ten substitutional solutes in nonmagnetic elemental metals by 0.005 eV (5%) on average, and at most by 0.02. Larger cells weren't tried in compounds. A search with three times the starts and no symmetry changed one of 13 cases drawn at random, none of them an interstitial, by over 0.01 eV. That was Ni in TiN, by 0.06, which can leave its site in several directions. A metal's expansion is an estimate, corrected by the finer mesh's stress and a guessed stiffness, and can differ by 0.05 Å from its relaxed structure's.", "doubts": ["Some of these results are doubtful; see the notes after them."], "segregation_energy_on_the_site_nearest_the_fault's_middle_eV": {"r2SCAN": 0.083, "PBEsol": 0.053, "RPBE": 0.067}, "agreement": "The methods agree on the sign. They span 0.03, or 44% of their mean size.", "lowest_site_near_the_fault": {"height_ang": -3.99, "segregation_energy_eV": {"r2SCAN": -0.038, "PBEsol": -0.037, "RPBE": -0.035}}, "sites": [{"height_ang": -1.4, "segregation_energy_eV": {"r2SCAN": 0.083, "PBEsol": 0.053, "RPBE": 0.067}, "r2SCAN": {"without_the_guest": {"neighbours_ang": "3 Zr at 2.266, 3 Zr at 2.339", "bader_charge_e": -1.92}, "neighbours_ang": "3 Zr at 2.250, 3 Zr at 2.339", "move_off_the_site_ang": 0.02, "bader_charge_e": -2.16, "segregation_on_the_coarser_mesh_eV": 0.102}}, {"height_ang": -3.99, "segregation_energy_eV": {"r2SCAN": -0.038, "PBEsol": -0.037, "RPBE": -0.035}, "r2SCAN": {"without_the_guest": {"neighbours_ang": "3 Zr at 2.285, 3 Zr at 2.311", "bader_charge_e": -1.97}, "neighbours_ang": "3 Zr at 2.271, 3 Zr at 2.287", "move_off_the_site_ang": 0.01, "bader_charge_e": -2.22, "segregation_on_the_coarser_mesh_eV": -0.025}}, {"height_ang": -6.66, "segregation_energy_eV": {"r2SCAN": -0.049}, "r2SCAN": {"without_the_guest": {"neighbours_ang": "6 Zr at 2.288", "bader_charge_e": -1.98}, "neighbours_ang": "6 Zr at 2.274", "move_off_the_site_ang": 0.0, "bader_charge_e": -2.23, "segregation_on_the_coarser_mesh_eV": -0.044}}, {"height_ang": -9.3, "role": "the reference", "stands_at_eV": 0.0, "r2SCAN": {"without_the_guest": {"neighbours_ang": "6 Zr at 2.297", "bader_charge_e": -1.98}, "neighbours_ang": "6 Zr at 2.279", "move_off_the_site_ang": 0.0, "bader_charge_e": -2.22}}], "change_in_the_fault's_energy_for_each_percent_of_those_sites_mJ_per_m2": {"about": "It's an estimate for dilute guests spread at random, with no segregation. One part sums the energies on the 4 atomic planes of N nearest the fault, and is uncertain by about 3.4, from the reference alone. The other is from the fault's own stress, as each per cent changes the lattice by +0.027%, taken as alike along all axes.", "r2SCAN": 3.0, "its_parts": {"from_the_sites": 1.6, "from_the_lattice": 1.5}}, "relaxation_volume_at_the_reference_from_the_cell's_pressure_r2SCAN_ang3": 2.0, "clean_fault_r2SCAN": {"energy_mJ_per_m2": 43.8, "expansion_along_the_normal_ang": 0.08, "volume_for_each_site_ang3": 12.1}, "perfect_crystal_r2SCAN": {"space_group": "Fm-3m (225)", "unstrained_cell_to_which_the_indices_refer": {"a_ang": 4.586, "b_ang": 4.586, "c_ang": 4.586, "alpha": 90.0, "beta": 90.0, "gamma": 90.0}, "bulk_modulus_at_fixed_shape_and_sites_GPa": 262}, "structures_r2SCAN": {"about": "The atoms are those nearest the guest, in Å from it, with z along the fault's normal.", "cell_ang": [[9.729, 0.0, 0.0], [-4.864, 8.425, 0.0], [0.0, 0.0, 37.212]], "at_a_height_of_-1.4_ang": ["C 0.000 0.000 0.000", "Zr 1.608 -0.928 -1.271", "Zr 0.000 1.856 -1.271", "Zr -1.608 -0.928 -1.271", "Zr 1.635 0.944 1.382", "Zr 0.000 -1.887 1.382", "Zr -1.635 0.944 1.382", "N 0.000 0.000 2.811", "N 1.625 0.938 -2.614", "N 0.000 -1.877 -2.614", "N -1.625 0.938 -2.614", "N 1.627 2.821 -0.015", "N -1.630 -2.820 -0.015", "N 3.257 -0.001 -0.015", "N 1.630 -2.820 -0.015", "N -3.257 -0.001 -0.015", "N -1.627 2.821 -0.015", "Zr 0.000 0.000 -3.960", "Zr 3.243 1.872 -1.294", "Zr 0.000 -3.744 -1.294", "Zr -3.243 1.872 -1.294", "Zr 3.248 -1.875 1.388", "Zr 0.000 3.751 1.388", "Zr -3.248 -1.875 1.388"], "at_the_reference": ["C 0.000 0.000 0.000", "Zr 1.609 0.929 1.319", "Zr 0.000 -1.858 1.319", "Zr 1.609 -0.929 -1.319", "Zr -1.609 0.929 1.319", "Zr 0.000 1.858 -1.319", "Zr -1.609 -0.929 -1.319", "N 1.626 0.939 -2.655", "N 1.626 -0.939 2.655", "N 0.000 -1.878 -2.655", "N 0.000 1.878 2.655", "N -1.626 0.939 -2.655", "N -1.626 -0.939 2.655", "N 1.629 2.822 0.000", "N -1.629 -2.822 0.000", "N 3.258 0.000 0.000", "N 1.629 -2.822 0.000", "N -3.258 0.000 0.000", "N -1.629 2.822 0.000", "Zr 0.000 0.000 3.965", "Zr 0.000 0.000 -3.965", "Zr 3.243 1.872 -1.331", "Zr 0.000 -3.744 -1.331", "Zr -3.243 1.872 -1.331", "Zr 3.243 -1.872 1.331", "Zr 0.000 3.744 1.331", "Zr -3.243 -1.872 1.331"]}, "notes_on_the_results": {"doubts": ["The two farthest sites differ by 0.049 eV, or 59% of the largest energy near the fault, so the reference is that uncertain."]}, "run_times": ["r²SCAN relaxation of the perfect crystal, in the DFT code (2 atoms): 22 s on 8 vCPUs (AMD EPYC).", "a search of a boundary's structures on the learned potential PET-MAD (28 atoms): 44 s on 16 vCPUs (Intel Xeon).", "r²SCAN relaxation of a fault, with single points of it and of the perfect crystal, in the DFT code (28 atoms): 509 s on 16 vCPUs (AMD EPYC).", "a search of a guest's sites and forms on the learned potential PET-MAD (252 atoms): 63 s on 16 vCPUs (AMD EPYC).", "r²SCAN runs of the wide cell without a guest, in the DFT code, 2 runs (252 atoms): 639 to 936 s each on 16 vCPUs (AMD EPYC, Intel Xeon).", "r²SCAN relaxation and single point of a guest at one site, in the DFT code, 4 runs (252 atoms): 1,283 to 5,327 s each on 32 vCPUs (AMD EPYC, Intel Xeon).", "PBEsol search for the perfect crystal's volume, in the DFT code (2 atoms): 23 s on 8 vCPUs (Intel Xeon).", "PBEsol single points on r²SCAN's structures, in the DFT code (252 atoms): 1,457 s on 16 vCPUs (AMD EPYC 9755).", "PBEsol single points on r²SCAN's structures, in the DFT code, 2 runs (252 atoms): 46 s each on one H100.", "RPBE search for the perfect crystal's volume, in the DFT code (2 atoms): 23 s on 8 vCPUs (Intel Xeon).", "RPBE single points on r²SCAN's structures, in the DFT code, 3 runs (252 atoms): 825 to 2,294 s each on 16 vCPUs (AMD EPYC, Intel Xeon)."]}